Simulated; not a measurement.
{"series": "Adsorption of the compounds MCl4 on Si(100)-(2×1), with one F on each dimer atom, beyond DFT", "what_changes": "the central atom M", "about": "These values are gathered from the members' own records, and the series may have further members that aren't given here. A pair of members is compared in the methods that have both. The methods disagree on it if two put it in opposite orders, each by more than any stated margin, and it's otherwise too close to tell if one is within that margin. Signs are counted likewise. A percentage is null where the mean size is within the margin. Agreement between methods doesn't show that they're right.", "quantities": [{"quantity": "adsorption energy, in eV", "methods_and_checks": ["Plane-wave PAW DFT, with one adsorbate in a periodic slab's cell. A learned potential proposed the poses, r²SCAN+rVV10 relaxed the best, and the other functionals took its lowest structure, which they relaxed again on metals and left as it was elsewhere, so another form may be lower in them. Each value is for the lowest structure found in which the adsorbate stays whole, counted from the clean slab and the free adsorbate, and is negative for binding. A member that reacted in every start, or in effect in its lowest structure, is missing. Reactions weren't searched for and no barrier was calculated, so a member with no remark on a lower product may be only metastable too. Members can also differ in their cell, as each one's coverage shows, and unlike surfaces in their slab's thickness and in how fully they're ended. The methods beyond DFT are single points on r²SCAN+rVV10's structures. The RPA takes the whole slab and PBEsol's orbitals, and rSE adds renormalised single excitations. A CCSD(T)-corrected value is RPA+rSE's on the slab, or failing that r²SCAN+rVV10's, plus CCSD(T)'s difference from it on a capped cluster."], "members": [{"member": "SiCl4", "note": "0.8 per nm²; no bond to the surface; in r²SCAN+rVV10 its class is unchecked against measurements; in CCSD(T) its class is unchecked against measurements", "CCSD(T)-corrected": -0.27, "RPA+rSE": -0.31, "RPA": -0.19, "r²SCAN+rVV10": -0.33, "rev-vdW-DF2": -0.24, "RPBE-D3": -0.14, "HSE06-D3": -0.36, "ωB97M-V": -0.37}, {"member": "HfCl4", "note": "0.8 per nm²; Hf bonded to the surface's F at 2.49 Å; the search also met a lower product of a reaction, at -0.85 eV in r²SCAN+rVV10; in r²SCAN+rVV10 its class is unchecked against measurements; in CCSD(T) its class is unchecked against measurements", "CCSD(T)-corrected": -0.64, "RPA+rSE": -0.69, "RPA": -0.44, "r²SCAN+rVV10": -0.64, "rev-vdW-DF2": -0.44, "RPBE-D3": -0.23, "HSE06-D3": -0.69, "ωB97M-V": -0.77}], "agreement": {"margin": 0.05, "all methods": {"on_each_member's_sign": {"agree": 2, "disagree": 0}, "on_each_pair's_order": {"agree": 1, "disagree": 0}}, "RPA+rSE against CCSD(T)-corrected": {"on_each_member's_sign": {"agree": 2, "disagree": 0}, "on_each_pair's_order": {"agree": 1, "disagree": 0}, "mean_difference": -0.045, "mean_absolute_difference_as_percent_of_the_mean_size": 9.9, "mean_absolute_difference_in_changes_between_members_as_percent_of_their_mean_size": 2.7}, "RPA against CCSD(T)-corrected": {"on_each_member's_sign": {"agree": 2, "disagree": 0}, "on_each_pair's_order": {"agree": 1, "disagree": 0}, "mean_difference": 0.14, "mean_absolute_difference_as_percent_of_the_mean_size": 30.8, "mean_absolute_difference_in_changes_between_members_as_percent_of_their_mean_size": 32.4}, "r²SCAN+rVV10 against CCSD(T)-corrected": {"on_each_member's_sign": {"agree": 2, "disagree": 0}, "on_each_pair's_order": {"agree": 1, "disagree": 0}, "mean_difference": -0.03, "mean_absolute_difference_as_percent_of_the_mean_size": 6.6, "mean_absolute_difference_in_changes_between_members_as_percent_of_their_mean_size": 16.2}, "rev-vdW-DF2 against CCSD(T)-corrected": {"on_each_member's_sign": {"agree": 2, "disagree": 0}, "on_each_pair's_order": {"agree": 1, "disagree": 0}, "mean_difference": 0.115, "mean_absolute_difference_as_percent_of_the_mean_size": 25.3, "mean_absolute_difference_in_changes_between_members_as_percent_of_their_mean_size": 45.9}, "RPBE-D3 against CCSD(T)-corrected": {"on_each_member's_sign": {"agree": 2, "disagree": 0}, "on_each_pair's_order": {"agree": 1, "disagree": 0}, "mean_difference": 0.27, "mean_absolute_difference_as_percent_of_the_mean_size": 59.3, "mean_absolute_difference_in_changes_between_members_as_percent_of_their_mean_size": 75.7}, "HSE06-D3 against CCSD(T)-corrected": {"on_each_member's_sign": {"agree": 2, "disagree": 0}, "on_each_pair's_order": {"agree": 1, "disagree": 0}, "mean_difference": -0.07, "mean_absolute_difference_as_percent_of_the_mean_size": 15.4, "mean_absolute_difference_in_changes_between_members_as_percent_of_their_mean_size": 10.8}, "ωB97M-V against CCSD(T)-corrected": {"on_each_member's_sign": {"agree": 2, "disagree": 0}, "on_each_pair's_order": {"agree": 1, "disagree": 0}, "mean_difference": -0.115, "mean_absolute_difference_as_percent_of_the_mean_size": 25.3, "mean_absolute_difference_in_changes_between_members_as_percent_of_their_mean_size": 8.1}}}]}